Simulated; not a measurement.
{"series": "Core-level shifts of P in wurtzite GaN", "what_changes": "its site, its partner and the charge", "about": "These values are gathered from the members' own records, and the series may have further members that aren't given here. A pair of members is compared in the methods that have both. The methods disagree on it if two put it in opposite orders, each by more than any stated margin, and it's otherwise too close to tell if one is within that margin. Signs are counted likewise. A percentage is null where the mean size is within the margin. Agreement between methods doesn't show that they're right.", "quantities": [{"quantity": "its P 2p shift, against the line of P_Ga(+2) in the same crystal, in eV", "methods_and_checks": ["Each is a ΔSCF shift in VASP, with a whole core hole, on r²SCAN's structure in a cell of 156 sites, and is positive for a higher binding energy. A small v is a vacancy. This method missed its lab check: r²SCAN's shifts of hosts' atoms were a mean 56% off those measured for the same bonds at surfaces, at interfaces and in films, mostly too large at charged defects and too small at neutral ones, and its shifts of guests were 89% off. That of Si–H in silicon had the wrong sign, and no metal's line was checked. In our tests on a few gas molecules, the frozen core of this PAW file for P made P 2p shifts about 8% larger than all-electron ΔSCF's in PySCF."], "members": [{"member": "As_N–P_N(+2)", "note": "The P has 4 Ga at 2.26 to 2.48 Å and 1 As at 2.46 Å. With the hole the far atoms feel only part of the charge that they do of a hole in the perfect crystal (64% in r²SCAN and 64% in PBEsol). So some charge may have fallen towards that hole, or another final state may lie close by, and this shift is less sure.", "r²SCAN": -4.14, "HSE06": -4.14, "PBEsol": -3.83}, {"member": "As_N–P_N(0)", "note": "The P has 4 Ga at 2.19 to 2.21 Å.", "r²SCAN": -6.15, "HSE06": -6.31, "PBEsol": -5.73}, {"member": "B_Ga–P_N(0)", "note": "The P has 1 B at 1.96 Å and 3 Ga at 2.23 Å.", "r²SCAN": -6.04, "HSE06": -6.19, "PBEsol": -5.61}, {"member": "Be_Ga–P_N(+1)", "note": "The P has 1 N at 1.89 Å, 1 Be at 2.14 Å and 3 Ga at 2.24 to 2.49 Å.", "r²SCAN": -4.46, "HSE06": -4.51, "PBEsol": -4.12}, {"member": "Be_Ga–P_N(-1)", "note": "The P has 1 Be at 2.08 Å and 3 Ga at 2.20 to 2.21 Å.", "r²SCAN": -6.97, "HSE06": -7.13, "PBEsol": -6.51}, {"member": "Ca_Ga–P_N(+1)", "note": "The P has 1 N at 1.82 Å, 3 Ga at 2.16 to 2.28 Å and 1 Ca at 2.64 Å.", "r²SCAN": -4.19, "HSE06": -4.25, "PBEsol": -3.88}, {"member": "F_N–P_N(+2)", "note": "The P has 4 Ga at 2.18 to 2.23 Å.", "r²SCAN": -5.15, "HSE06": -5.29, "PBEsol": -4.76}, {"member": "F_N–P_N(0)", "note": "The P has 4 Ga at 2.22 to 2.28 Å.", "r²SCAN": -6.08, "HSE06": -6.23, "PBEsol": -5.67}, {"member": "Ge_Ga–P_N(+1)", "note": "The P has 1 Ge at 2.18 Å and 3 Ga at 2.22 to 2.23 Å.", "r²SCAN": -5.25, "HSE06": -5.37, "PBEsol": -4.86}, {"member": "Li_Ga–P_N(-2)", "note": "The P has 3 Ga at 2.19 Å and 1 Li at 2.23 Å.", "r²SCAN": -7.59, "HSE06": -7.76, "PBEsol": -7.1}, {"member": "O_N–P_N(+1)", "note": "The P has 4 Ga at 2.20 to 2.21 Å.", "r²SCAN": -5.65, "HSE06": -5.79, "PBEsol": -5.25}, {"member": "P_N(0)", "note": "The P has 4 Ga at 2.20 to 2.21 Å.", "r²SCAN": -6.15, "HSE06": -6.3, "PBEsol": -5.73}, {"member": "P_N–Be_i(+2)", "note": "The P has 4 Ga at 2.20 to 2.23 Å.", "r²SCAN": -5.32, "HSE06": -5.45, "PBEsol": -4.91}, {"member": "P_N–F_i(+1)", "note": "The P has 1 F at 1.68 Å and 3 Ga at 2.20 to 2.22 Å.", "r²SCAN": -3.73, "HSE06": -3.72, "PBEsol": -3.48}, {"member": "P_N–F_i(+3)", "note": "The P has 2 N at 1.71 to 1.79 Å and 3 Ga at 2.15 to 2.59 Å.", "r²SCAN": -2.68, "HSE06": -2.7, "PBEsol": -2.43}, {"member": "P_N–F_i(-1)", "note": "The P has 4 Ga at 2.15 to 2.25 Å and 1 F at 2.37 Å.", "r²SCAN": -6.74, "HSE06": -6.89, "PBEsol": -6.29}, {"member": "P_N–Ga_i(+1)", "note": "The P has 5 Ga at 2.24 to 2.32 Å.", "r²SCAN": -5.2, "HSE06": -5.31, "PBEsol": -4.83}, {"member": "P_N–Ga_i(+3)", "note": "The P has 5 Ga at 2.24 to 2.42 Å.", "r²SCAN": -4.35, "HSE06": -4.44, "PBEsol": -3.98}, {"member": "P_N–H_i(+1)", "note": "The P has 4 Ga at 2.18 to 2.25 Å.", "r²SCAN": -5.41, "HSE06": -5.54, "PBEsol": -5.01}, {"member": "P_N–H_i(-1)", "note": "The P has 4 Ga at 2.20 to 2.25 Å.", "r²SCAN": -6.58, "HSE06": -6.74, "PBEsol": -6.15}, {"member": "P_N–Li_i(+1)", "note": "The P has 4 Ga at 2.21 to 2.23 Å and 1 Li at 2.54 Å.", "r²SCAN": -5.62, "HSE06": -5.76, "PBEsol": -5.21}, {"member": "P_N–N_i(+1)", "note": "The P has 2 N at 1.74 to 1.78 Å and 4 Ga at 2.11 to 2.67 Å.", "r²SCAN": -4.01, "HSE06": -4.05, "PBEsol": -3.72}, {"member": "P_N–N_i(-1)", "note": "The P has 4 Ga at 2.21 to 2.33 Å. The two parts aren't bonded to each other, but lie on opposite sides of one Ga.", "r²SCAN": -6.64, "HSE06": -6.8, "PBEsol": -6.2}, {"member": "P_N–P_N(+2)", "note": "The P has 4 Ga at 2.26 to 2.53 Å and 1 P at 2.33 Å.", "r²SCAN": -4.03, "HSE06": -4.04, "PBEsol": -3.74}, {"member": "P_N–P_N(0)", "note": "The P has 4 Ga at 2.19 to 2.21 Å.", "r²SCAN": -6.15, "HSE06": -6.3, "PBEsol": -5.73}, {"member": "P_N–S_N(+1)", "note": "The P has 4 Ga at 2.18 to 2.21 Å.", "r²SCAN": -5.7, "HSE06": -5.84, "PBEsol": -5.29}, {"member": "P_N–v_Ga(-3)", "note": "The P has 3 Ga at 2.23 to 2.24 Å.", "r²SCAN": -7.81, "HSE06": -7.98, "PBEsol": -7.3}, {"member": "P_N–v_N(+1)", "note": "The P has 4 Ga at 2.21 to 2.23 Å.", "r²SCAN": -5.71, "HSE06": -5.85, "PBEsol": -5.3}, {"member": "P_N–v_N(+3)", "note": "The P has 4 Ga at 2.17 to 2.25 Å.", "r²SCAN": -4.67, "HSE06": -4.77, "PBEsol": -4.29}, {"member": "P_N–v_N(-1)", "note": "The P has 4 Ga at 2.22 to 2.29 Å.", "r²SCAN": -6.38, "HSE06": -6.52, "PBEsol": -5.95}], "agreement": {"margin": 0.1, "all methods": {"on_each_member's_sign": {"agree": 30, "disagree": 0}, "on_each_pair's_order": {"agree": 408, "disagree": 0, "too_close_to_tell": 27}}, "HSE06 against r²SCAN": {"on_each_member's_sign": {"agree": 30, "disagree": 0}, "on_each_pair's_order": {"agree": 410, "disagree": 0, "too_close_to_tell": 25}, "mean_difference": -0.114, "mean_absolute_difference_as_percent_of_the_mean_size": 2.1, "mean_absolute_difference_in_changes_between_members_as_percent_of_their_mean_size": 4.3}, "PBEsol against r²SCAN": {"on_each_member's_sign": {"agree": 30, "disagree": 0}, "on_each_pair's_order": {"agree": 410, "disagree": 0, "too_close_to_tell": 25}, "mean_difference": 0.39, "mean_absolute_difference_as_percent_of_the_mean_size": 7.1, "mean_absolute_difference_in_changes_between_members_as_percent_of_their_mean_size": 5.2}}}]}